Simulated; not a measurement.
{"property": "local vibrational modes of a defect", "host": "zinc-blende CdTe", "formula": "CdTe", "defect": "P on a site of Te paired with an interstitial H", "symbol": "P_Te–H_i", "charge": "0", "space_group_of_the_host": "F-43m", "series": ["Local modes of an interstitial H paired with another defect, in zinc-blende CdTe", "Local modes of P_Te–H_i in zinc-blende CdTe, by charge", "Local modes of P_Te–H_i(0) across hosts"], "method": "Every value is calculated by DFT, and not measured, in the plane-wave PAW program VASP 6.6.1, and is in the meta-GGA r²SCAN unless it's under another method's name. The cell has 64 sites, on the lattice of r²SCAN in our DFT code, with a shifted 2×2×2 k-mesh, a cutoff of 500 eV and the PAW files Cd_GW, H_GW, P_GW and Te_GW. Each run began with a rough one in PBEsol. The form and spin that it starts from were the lowest at this charge in HSE06, in a search of many sites, shapes and spins in our DFT code, on an earlier build, in which this charge is stable for some Fermi levels. That leaves out states whose carrier spreads into the host's bands. Such a search misses a lower form in about 4% of cases. r²SCAN relaxed that start, and moved each light atom (H#1 and P#2) by ±0.02 Å along three axes. The other force constants began as the perfect supercell's in r²SCAN, with guessed springs for new bonds. Those that a local mode needs were then calculated, by further moves along it, until at least 95% of it lay along calculated moves. That analysis is by our own code. To compare methods, r²SCAN, the screened hybrid HSE06 and the GGAs PBEsol and RPBE were each set to relax the defect in a cell of 64 sites with one k-point, and to move it there along the highest of those modes, up to three (only the highest of a degenerate set), allowing for a small change in their shape. All keep that one lattice. Each method's own would change its values. A stretch's anharmonic levels solve Schrödinger's equation on r²SCAN's curve along that mode alone. That leaves out its coupling to bends, rotation and the neighbours' own motion, which matters most for H between two atoms or in a strong hydrogen bond. There is no dispersion term, spin–orbit coupling, temperature or zero-point expansion of the lattice.", "lab_check": "For modes of H, r²SCAN passed a check against 43 measured lines, mostly stretches, in Si, Ge, III–V and II–VI compounds and oxides. Taking the anharmonic fundamental where one is given, it was 3.3% off on average and 12% at worst, and its changes between defects in one host were 15% off, with the right sign in all 61 that were over 3%. Ten of those stretches have only a harmonic value, which was 5% too high on average. With the same anharmonic shifts, HSE06 was about 4% off (mostly too high), PBEsol 6% (mostly too low) and RPBE 3%. For modes of heavier atoms, r²SCAN passed a check against 45 measured lines in semiconductors, with none in an oxide. It found no mode for one. Its harmonic values of the rest were 2.0% off on average and 9% at worst, and its changes between defects in one host were 8% off, with the right sign in 269 of the 270 that were over 3%. HSE06 was about 2% off, and PBEsol and RPBE 3 to 4% too low. Over both H and heavier atoms, 45 isotope shifts were 4.6% off. Most of the measured lines were read in abstracts, reviews and tables, and no mode in a gap of the host's bands was among them.", "known_error": "No larger cell was tried in this host. In silicon, a cell of this size with this k-mesh mostly gave wavenumbers up to 3% lower than one of 216 sites, and another structure for H beside Pt or Ag. Harder PAW files at 950 eV changed 115 defects' modes by 0.5% on average and 7% at most. Moving every atom changed three defects' by at most 0.2%. A mode near a band's edge can count as local in one cell and not in another, and one can be missed if it's weakly localised, above all in a gap, or if it lies mostly on a displaced neighbour. Under 1,000 cm⁻¹ HSE06's values, which come from its forces, are now and then rough. ", "definitions": "A local mode here lies outside the perfect crystal's phonon bands (over 1% above their top, or in a gap and 2.5% clear of them), and has at least 30% of its kinetic energy on the light atoms and their neighbours. The defect's other atoms may have modes of their own, which are given apart, and only where they were calculated and lie over 2% above the bands. The point group is that of the atoms within about 3 Å of the defect, to 0.05 Å. Modes that it makes degenerate are given as one, at their mean, since the cell's shape and its k-points can split them, and can lower the point group too. Wavenumbers are harmonic unless they're called anharmonic, and are for each element's commonest isotope. Whether a mode shows in infrared absorption or Raman scattering isn't calculated. A light atom's force constants and own wavenumbers are with every other atom held, along its three principal axes, and aren't lines of a spectrum. Its quartiles are those of the wavenumbers among which its kinetic energy along that axis is shared once all atoms move. Inside the host's bands these are rough, since they rest mostly on the perfect crystal's force constants, and are no sharp lines. A small v is a vacancy.", "notes": ["In the search r²SCAN preferred a somewhat different structure, so in r²SCAN this one may be metastable."], "structure_in_r²SCAN": {"shape": "One H lies between the sites, with 1 P at 1.43 Å and 1 Cd at 2.33 Å. One P lies 0.32 Å from a 4-fold site of Te, with 1 H at 1.43 Å and 3 Cd at 2.54 Å. Those two atoms are 1.43 Å apart.", "point_group": "C3v", "atoms_Å": {"H#1": "0.000 0.000 0.000", "P#2": "-0.824 -0.824 0.824", "Cd#3": "0.854 -2.171 2.172", "Cd#4": "-2.173 -2.171 -0.854", "Cd#5": "-2.172 0.855 2.171", "Cd#6": "1.346 1.348 -1.347"}, "largest_force_left_eV/Å": 0.005}, "electrons_in_r²SCAN": {"net_spin_μB": 0, "least_gap_within_one_spin_at_the_k_point_eV": 2.03, "energies_of_other_net_spins_above_it_unrelaxed_with_64_sites_and_one_k_point_eV": {"2 μB": 2.01}}, "top_of_the_host's_phonon_bands_in_r²SCAN": "158 cm⁻¹, from the force constants of a perfect cell of 216 sites. Those lack the long-range field of the longest longitudinal optical waves, which may lie higher, or in a gap. Without that field a gap among the optical bands can also close, and a mode in it then isn't listed.", "local_modes": [{"r²SCAN_wavenumber_cm⁻¹": 2286, "degeneracy": 1, "lies": "1344% above the host's phonon bands", "motion": "It mainly stretches P#2–H#1.", "shares_of_its_kinetic_energy": {"H#1": 0.97, "P#2": 0.03}, "moves_for_a_longest_of_1": {"H#1": "0.58 0.58 -0.58"}, "changes_of_bonds_with_those_moves": {"H#1–P#2": 1.03}, "direction_of_H#1's_move": "0° from a ⟨111⟩ direction", "isotopes_in_r²SCAN": [{"change": "D in place of H at H#1", "wavenumber_cm⁻¹": 1641, "shift_cm⁻¹": -644.7, "ratio_of_H's_to_D's": 1.393}], "anharmonic_in_r²SCAN": {"fundamental_cm⁻¹": 2188, "change_from_the_harmonic_%": -4.3, "first_overtone_cm⁻¹": 4285, "fundamental_with_D_cm⁻¹": 1590, "ratio_of_H's_to_D's": 1.376, "change_in_P#2–H#1_in_Å_and_energy_in_eV": ["-0.313 1.636", "-0.156 0.305", "0.000 0.000", "0.156 0.176", "0.313 0.552", "0.469 1.007"]}, "by_method_with_64_sites_and_one_k_point_cm⁻¹": {"r²SCAN": 2294, "HSE06": 2332, "PBEsol": 2189, "RPBE": 2267}, "methods'_range_as_%_of_their_mean": 6.3}, {"r²SCAN_wavenumber_cm⁻¹": 499, "degeneracy": 2, "split_in_this_cell_into_cm⁻¹": [499, 498], "lies": "215% above the host's phonon bands", "motion": "H#1 moves across its bond to P#2: a bend, or wag.", "shares_of_its_kinetic_energy": {"H#1": 0.92, "P#2": 0.07}, "isotopes_in_r²SCAN": [{"change": "D in place of H at H#1", "wavenumber_cm⁻¹": 373, "shift_cm⁻¹": -125.3, "ratio_of_H's_to_D's": 1.336}], "by_method_with_64_sites_and_one_k_point_cm⁻¹": {"r²SCAN": 499, "HSE06": 516, "PBEsol": 514, "RPBE": 506}, "methods'_range_as_%_of_their_mean": 3.3}, {"r²SCAN_wavenumber_cm⁻¹": 287, "degeneracy": 2, "split_in_this_cell_into_cm⁻¹": [287, 287], "lies": "81% above the host's phonon bands", "shares_of_its_kinetic_energy": {"P#2": 0.81, "H#1": 0.07, "Cd#3": 0.04, "Cd#4": 0.04, "Cd#5": 0.04}, "isotopes_in_r²SCAN": [{"change": "D in place of H at H#1", "wavenumber_cm⁻¹": 273, "shift_cm⁻¹": -14.6, "ratio_of_H's_to_D's": 1.054}], "by_method_with_64_sites_and_one_k_point_cm⁻¹": {"r²SCAN": 289, "HSE06": 283, "PBEsol": 280, "RPBE": 288}, "methods'_range_as_%_of_their_mean": 2.9}, {"r²SCAN_wavenumber_cm⁻¹": 195, "degeneracy": 1, "lies": "23% above the host's phonon bands", "shares_of_its_kinetic_energy": {"P#2": 0.72, "Cd#4": 0.07, "Cd#5": 0.07, "Cd#3": 0.07, "H#1": 0.02}, "moves_for_a_longest_of_1": {"H#1": "0.57 0.56 -0.56", "P#2": "0.58 0.58 -0.58", "Cd#3": "0.09 -0.09 0.09", "Cd#4": "-0.10 -0.09 -0.09", "Cd#5": "-0.09 0.09 0.09"}, "changes_of_bonds_with_those_moves": {"P#2–Cd#3": 0.39, "P#2–Cd#4": 0.39, "P#2–Cd#5": 0.39}, "direction_of_P#2's_move": "0° from a ⟨111⟩ direction", "isotopes_in_r²SCAN": [{"change": "D in place of H at H#1", "wavenumber_cm⁻¹": 193, "shift_cm⁻¹": -2.2, "ratio_of_H's_to_D's": 1.011}]}], "light_atoms_in_r²SCAN": [{"atom": "H#1", "neighbours_Å": {"P#2": 1.428}, "principal_axes": [{"axis": "-0.58 -0.58 0.58", "force_constant_eV/Å²": 18.8, "own_wavenumber_cm⁻¹": 2252, "quartiles_cm⁻¹": [2290, 2290, 2290]}, {"axis": "-0.82 0.45 -0.37", "force_constant_eV/Å²": 0.87, "own_wavenumber_cm⁻¹": 485, "quartiles_cm⁻¹": [500, 500, 500]}, {"axis": "0.05 0.68 0.73", "force_constant_eV/Å²": 0.87, "own_wavenumber_cm⁻¹": 485, "quartiles_cm⁻¹": [500, 500, 500]}], "harmonic_zero_point_energy_saved_by_D_meV": 58}, {"atom": "P#2", "neighbours_Å": {"H#1": 1.428, "Cd#3": 2.539, "Cd#4": 2.539, "Cd#5": 2.539}, "principal_axes": [{"axis": "-0.58 -0.58 0.58", "force_constant_eV/Å²": 21.4, "own_wavenumber_cm⁻¹": 433, "quartiles_cm⁻¹": [200, 200, 200]}, {"axis": "-0.80 0.26 -0.54", "force_constant_eV/Å²": 9.69, "own_wavenumber_cm⁻¹": 292, "quartiles_cm⁻¹": [290, 290, 290]}, {"axis": "-0.16 0.77 0.61", "force_constant_eV/Å²": 9.67, "own_wavenumber_cm⁻¹": 291, "quartiles_cm⁻¹": [290, 290, 290]}]}], "bonds_by_method_with_64_sites_and_one_k_point_Å": {"H#1–P#2": {"r²SCAN": 1.426, "HSE06": 1.425, "PBEsol": 1.446, "RPBE": 1.433}}, "host_crystal": {"primitive_cell_Å": ["3.2787 -3.2787 0.0000", "-3.2787 0.0000 -3.2787", "3.2787 3.2787 0.0000"], "supercell_matrices": {"64 sites": [[-2, -4, -2], [-2, 0, 2], [-2, 0, -2]]}}, "run_times": ["r²SCAN relaxation, force constants and local modes, in VASP, in the small cell, on a 2×2×2 k-mesh (65 atoms): 18,251 s on 32 vCPUs (Intel Xeon).", "r²SCAN relaxation and displacements, in VASP, in the small cell (65 atoms): 1,005 s on 32 vCPUs (Intel Xeon).", "HSE06 relaxation and displacements, in VASP, in the small cell (65 atoms): 3,059 s on 32 vCPUs (AMD EPYC).", "PBEsol relaxation and displacements, in VASP, in the small cell (65 atoms): 402 s on 32 vCPUs (AMD EPYC).", "RPBE relaxation and displacements, in VASP, in the small cell (65 atoms): 467 s on 32 vCPUs (AMD EPYC).", "r²SCAN single point at another spin, in VASP, in the small cell (65 atoms): 166 s on 32 vCPUs (AMD EPYC)."]}